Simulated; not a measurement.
{"property": "nucleation of a metal on a surface: a small cluster, flat against heaped", "metal": "Rh", "atoms": 5, "substrate": "bare RuO₂(110)", "series": ["Rh clusters on bare RuO₂(110), by the number of atoms", "Clusters of 5 atoms on bare RuO₂(110), by the metal", "Clusters of 5 Rh atoms, by the substrate"], "slab": "The slab was cut from the bulk crystal, with 3 trilayers. The lowest is held at the bulk's places. Its cell has 108 atoms. This slab's lowest state is magnetic in r²SCAN+rVV10, and more weakly so in RPBE, which wasn't checked against a measurement.", "method": "Plane-wave PAW DFT, with a dipole correction, a 3×3 k-mesh and 0.15 eV of Gaussian smearing, from which the energies are extrapolated to none. PBEsol (cutoff 510 eV) chose the structures. r²SCAN+rVV10 (570 eV) and RPBE (510 eV) relaxed those again wherever they give a value, with no wider search. All are on r²SCAN+rVV10's lattice. In the DFT code each final energy had a search for lower electronic states with collinear spins, which doesn't try every magnetic order. There is no spin–orbit, zero-point or thermal term, and no vibrations were calculated. The free atom is in each method's lowest state, which needn't be the real atom's.", "search": "The learned potentials PET-MAD-S v1.6.0 and PET-OMat-S v1.0.0 (with D3) and a third one relaxed 470 random, grown and altered starts, and any that split or came within 4.3 Å of its periodic image was dropped. PBEsol at 450 eV on a 2×2 k-mesh shifted off Γ began to relax 24 of their low structures, and went on with 5, of which 3 had the full settings. A potential also chose some of the relaxations' steps, but every structure here ends on DFT's own forces (at most 0.06 eV/Å, or 0.08 in the other relaxed methods).", "definitions": "A cluster is heaped if an atom sits on top of others, or stands over 1.2 Å above one and clearly further from the slab, so an upright one counts. Any other is called flat, and can be tilted, puckered or even three-dimensional. Either may be a saddle. One under which a bond of the slab has parted counts apart, as reacted. Reactions, alloying and defects weren't searched for. But for their difference, the energies are of the lower of flat and heaped, and a positive binding is a gain.", "known_errors": "This method missed our own marks against measurements. In r²SCAN+rVV10, dimers' binding on metals had a median error of 47% (0.09 eV; always guessing the measured median gives 34%), too strong in 6 of 14, with the right sign in 10 of 11 changes over 0.1 eV. Lone atoms' binding, nearly all on metals, had a median error of 26% (0.53 eV; always guessing the measured median gives 15%), too strong in 21 of 26, with the right sign in 48 of 62 changes over 0.1 eV. Whether the flat cluster of six is the lower gave the observed wetting in 50 of 59 pairs, and wrongly said 'wets' in 9 and 'does not wet' in 0, while guessing that metals alone are wetted gets 50. No nitride, silica or passivated face was among these. A search of twice the effort from another seed, on 25 random pairs of this sort, ended over 0.1 eV lower for 8 of 129 structures and as much higher for 1 (by at most 1.2 eV, or 11% of that one's binding against free atoms). It found 6 forms that the first hadn't, and missed 3. With a denser mesh (and a metal one layer thicker) or a wider sheet, the binding per atom of 12 clusters of four against free atoms moved by at most 0.09 eV (2%). Heaped less flat moved by at most 0.11 eV (10% of its mean size), but for one case whose new search missed the lowest heap, by 2.0 eV.", "doubts": ["Some of these results are doubtful; see the notes after them."], "energies_eV": {"heaped less flat, for the whole cluster (positive if flat is lower)": {"PBEsol": -0.86, "r²SCAN+rVV10": -1.07, "RPBE": -1.43}, "binding per atom, against lone adatoms": {"PBEsol": 1.24, "r²SCAN+rVV10": 1.17, "RPBE": 1.24}, "binding of the last atom, against a lone adatom": {"PBEsol": 1.74, "r²SCAN+rVV10": 1.67, "RPBE": 2.03}, "energy per atom over the bulk metal": {"PBEsol": 1.46, "r²SCAN+rVV10": 1.37, "RPBE": 1.22}, "binding per atom, against free atoms": {"PBEsol": 5.22, "r²SCAN+rVV10": 4.41, "RPBE": 3.76}, "binding against two clusters, of 3 and 2 atoms": {"PBEsol": 2.6, "r²SCAN+rVV10": 2.37, "RPBE": 2.92}}, "agreement_on_the_sign": {"heaped less flat, for the whole cluster (positive if flat is lower)": "all 3 methods agree", "binding per atom, against lone adatoms": "all 3 methods agree"}, "structures_in_PBEsol": {"surface_cell_ang": [[11.25, 0.0], [-4.16, 10.45]], "flat": {"shape": "planar", "raised_atoms": 0, "distances_between_neighbours_ang": [2.43, 2.43, 2.52, 2.64, 2.7, 2.7, 2.71], "each_atom's_nearest_in_the_slab_ang": ["O 2.02", "O 2.07, O 2.13", "O 1.93", "O 1.97, O 2.22", "O 1.99, O 2.13"], "heights_over_the_clean_slab's_highest_atom_but_H_ang": [0.94, 0.72, 0.74, 0.79, 0.68], "largest_move_of_a_slab_atom_but_H_ang": 0.51, "bader_charge_e": 1.67, "atoms'_Hirshfeld_moments_muB": [0.0, 0.0, 0.0, 0.0, 0.0], "moment_of_the_cell_muB": 3.5, "work_function_eV": 4.73, "binding_within_the_cluster_lifted_off_and_frozen_eV": 14.41, "binding_of_that_frozen_cluster_to_the_slab_eV": 10.82, "distance_to_its_periodic_image_ang": 6.6, "atoms_from_its_middle_ang": ["Rh -0.35 -0.68 0.17", "Rh 1.75 0.53 -0.05", "Rh -2.55 0.33 -0.04", "Rh -0.51 2.01 0.02", "Rh 1.66 -2.18 -0.09"], "nearest_slab_atoms_ang": ["O -3.94 -0.91 -0.52", "O -0.08 1.88 -1.90", "O 1.17 -1.87 -2.00", "O -1.16 -2.35 -0.65", "O 2.30 2.44 -0.63", "O 2.58 0.12 -1.97", "O 1.44 -4.23 -0.65", "O -0.34 4.11 -0.68", "Ru 0.49 -0.01 -2.10", "Ru -2.09 1.72 -2.01", "Ru 3.19 -1.75 -2.04", "Ru -2.54 -1.64 -1.85", "O -1.42 -0.14 -2.43", "Ru 0.03 -3.50 -1.85", "O -4.03 1.64 -1.98", "Ru 1.09 3.49 -1.88", "Ru 3.66 1.80 -1.91", "O 3.78 -3.66 -1.90", "Ru -5.10 -0.02 -1.87", "O 4.89 0.88 -0.83", "O -2.67 3.61 -1.84"]}, "heaped": {"shape": "three-dimensional", "raised_atoms": 1, "distances_between_neighbours_ang": [2.38, 2.38, 2.45, 2.45, 2.51, 2.51, 2.51, 2.51], "each_atom's_nearest_in_the_slab_ang": ["O 1.97", "O 1.97", "O 1.97", "O 1.97", "O 4.33"], "heights_over_the_clean_slab's_highest_atom_but_H_ang": [1.1, 1.1, 1.1, 1.1, 2.94], "largest_move_of_a_slab_atom_but_H_ang": 0.29, "bader_charge_e": 1.3, "atoms'_Hirshfeld_moments_muB": [0.1, 0.1, 0.1, 0.1, 0.0], "moment_of_the_cell_muB": 3.6, "work_function_eV": 4.54, "binding_within_the_cluster_lifted_off_and_frozen_eV": 17.13, "binding_of_that_frozen_cluster_to_the_slab_eV": 8.96, "distance_to_its_periodic_image_ang": 7.9, "atoms_from_its_middle_ang": ["Rh 0.29 -1.68 -0.37", "Rh 1.67 0.34 -0.37", "Rh -0.29 1.68 -0.37", "Rh -1.67 -0.34 -0.37", "Rh 0.00 0.00 1.47"], "nearest_slab_atoms_ang": ["O 2.90 1.53 -1.36", "O -2.90 -1.53 -1.36", "O 0.35 3.26 -1.36", "O -0.35 -3.26 -1.36", "Ru -1.26 0.86 -2.67", "Ru 1.26 -0.86 -2.67", "O 0.70 1.02 -2.89", "O -0.70 -1.02 -2.89", "O 3.26 -0.78 -2.61", "O -3.26 0.78 -2.61", "O -1.93 2.74 -2.61", "O 1.93 -2.74 -2.61", "Ru 1.77 2.61 -2.65", "Ru -1.77 -2.61 -2.65"]}}, "lone_adatom": {"binding_against_the_free_atom_eV": {"PBEsol": 3.98, "r²SCAN+rVV10": 3.25, "RPBE": 2.52}, "in_PBEsol": {"each_atom's_nearest_in_the_slab_ang": ["O 1.95, O 1.99"], "heights_over_the_clean_slab's_highest_atom_but_H_ang": [0.55], "largest_move_of_a_slab_atom_but_H_ang": 0.24, "bader_charge_e": 0.54, "atoms'_Hirshfeld_moments_muB": [0.0], "moment_of_the_cell_muB": 2.2, "work_function_eV": 5.0}}, "free_atom's_unpaired_electrons": {"PBEsol": 3.0, "r²SCAN+rVV10": 3.0, "RPBE": 3.0}, "bulk_metal_cohesive_energy_eV": {"PBEsol": 6.67, "r²SCAN+rVV10": 5.79, "RPBE": 4.99}, "clean_slab_in_PBEsol": {"work_function_eV": 5.39}, "other_runs": "Those of the lone adatom, the clean slab and the other references are in this pair's record of two atoms, and each smaller cluster's in its own.", "notes_on_the_results": {"doubts": ["Under the lone adatom, the slab's own moment changed by -4 μB in PBEsol.", "The lone adatom is only metastable. A separate search found one that stretches or opens a bond of the surface, and is more strongly bound by 0.24 eV in RPBE (9% of its binding).", "The clean slab is magnetic in PBEsol, r²SCAN+rVV10 and RPBE, which may be an artefact, and the energies there include whatever of that magnetism the metal quenches."]}, "run_times": ["relaxations with a learned potential, and not DFT, 5 runs (113 atoms): 1 to 37 s each on one shared H100.", "search for a cluster's structures on the learned potential PET-MAD-S v1.6.0 (113 atoms): 677 s on 8 vCPUs (Intel Xeon).", "search for a cluster's structures on the learned potential PET-OMat-S v1.0.0 (113 atoms): 713 s on 8 vCPUs (AMD EPYC).", "PBEsol points of a first look at a cluster, in the DFT code, 11 runs (113 atoms): 170 to 447 s each on 16 vCPUs (AMD EPYC, Intel Xeon).", "PBEsol points of a first look at a cluster (first steps chosen on PET-OMat-S v1.0.0, corrected to them), in the DFT code, 6 runs (113 atoms): 149 to 329 s each on 16 vCPUs (AMD EPYC, Intel Xeon).", "PBEsol points of a first look at a cluster (first steps chosen on PET-MAD-S v1.6.0, corrected to them), in the DFT code, 7 runs (113 atoms): 176 to 825 s each on 16 vCPUs (AMD EPYC, Intel Xeon).", "PBEsol points that relax a cluster (first steps chosen on PET-OMat-S v1.0.0, corrected to them), in the DFT code, 2 runs (113 atoms): 169 to 175 s each on 16 vCPUs (AMD EPYC).", "PBEsol points that relax a cluster (first steps chosen on PET-MAD-S v1.6.0, corrected to them), in the DFT code (113 atoms): 222 s on 16 vCPUs (Intel Xeon).", "PBEsol points that relax a cluster, in the DFT code (113 atoms): 404 s on 16 vCPUs (AMD EPYC).", "PBEsol points that relax a cluster, with the search for lower states (first steps chosen on PET-OMat-S v1.0.0, corrected to them), in the DFT code (113 atoms): 736 s on 32 vCPUs (Intel Xeon).", "PBEsol points that relax a cluster, with the search for lower states (first steps chosen on PET-MAD-S v1.6.0, corrected to them), in the DFT code, 2 runs (113 atoms): 584 to 602 s each on 32 vCPUs (AMD EPYC).", "r²SCAN+rVV10 points that relax a cluster, with the search for lower states (first steps chosen on PET-OMat-S v1.0.0, corrected to them), in the DFT code (113 atoms): 1,978 s on 32 vCPUs (Intel Xeon).", "RPBE points that relax a cluster, with the search for lower states (first steps chosen on PET-OMat-S v1.0.0, corrected to them), in the DFT code (113 atoms): 664 s on 32 vCPUs (AMD EPYC).", "PBEsol single points of a cluster lifted off its slab, with the search for lower states, in the DFT code, 2 runs (5 atoms): 61 to 111 s each on 8 vCPUs (Intel Xeon).", "r²SCAN+rVV10 points that relax a cluster, with the search for lower states (first steps chosen on PET-MAD-S v1.6.0, corrected to them), in the DFT code (113 atoms): 588 s on 32 vCPUs (AMD EPYC).", "RPBE points that relax a cluster, with the search for lower states (first steps chosen on PET-MAD-S v1.6.0, corrected to them), in the DFT code (113 atoms): 1,001 s on 32 vCPUs (Intel Xeon)."]}